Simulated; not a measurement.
{"material": "I-4 ZnIn₂Te₄(100) on C2/m Al₂O₃(100)", "family": "junctions of semiconductors and insulators", "design": {"substrate": "Al2O3 C2/m", "film": "ZnIn2Te4", "fit": 1}, "method": "One abrupt interface between two stoichiometric slabs in vacuum, at 0 K, with the film strained to the substrate. Indices are on the axes of each space group's standard setting. Each crystal was relaxed beforehand in r²SCAN+rVV10 in VASP. The learned potential PET-MAD ranked its faces and endings, and with D3 chose the arrangement, and but for magnetic metals and some other magnets set the film's thinning and inner displacements and each slab's far face, which DFT holds as they are. r²SCAN+rVV10 in our DFT code (PAW, 480 eV, dipole correction) relaxed up to 6 Å on each side of the interface, and the same atoms of each slab alone, for up to three pairs of endings. The values are those of the pair with the highest work of separation less the cost of its two cuts, which is the potential's less what the bare slabs gain in DFT. Band edges are those of the unstrained bulk crystals in HSE06, plus any spin–orbit shift from r²SCAN in VASP, lined up by the atoms' potentials in each slab's middle, and followed to the interface along any field there.", "check_against_measurements": {"summary": "The valence offsets were compared with published measurements on 103 pairs, whatever face was measured, and the conduction offsets on 40, many of them derived from measured gaps. They were 0.91 and 0.93 eV off (root mean square). Half of the valence offsets were within 0.38 eV, but 19 missed by over 1 eV, and the worst by 3.9 eV. Sorted afterwards, those with a face that is said to be made neutral by a partly filled plane, or with a warning of a field, did no better than predicting no change, and those with a gap of over 6 eV were about 1.2 eV off. The work and the dipole are unchecked. About a fifth of the library was added after this comparison: most of its magnets, ordered alloys and semimetals, every crystal of over 24 atoms, and those with Pr, Nd or a noble gas.", "properties": {"valence offset": {"bar": "missed, with a mean error in a change of 0.92 eV, against a bar of 0.35 and 1.76 for predicting no change", "least_change_taken_as_resolved": "0.95 eV"}, "conduction offset": {"bar": "missed, with a mean error in a change of 0.70 eV, against a bar of 0.35 and 1.42 for predicting no change", "least_change_taken_as_resolved": "0.95 eV"}}}, "known_limit": "Our DFT code often warns that a k-mesh, which is shifted off Γ, lacks the crystal's symmetry. For 107 bulk crystals with that warning, the HSE06 gaps were within 0.1 eV of VASP's. Its effect on the slabs is untested.", "warnings": ["Nothing tests how far the two crystals would react in time, or whether this interface could be grown. Other faces, endings or oxygen contents can give very different values."], "caution": "Some of these results are doubtful; see the notes after them.", "substrate": {"formula": "Al2O3", "space_group": "C2/m", "lattice_lengths_A": [11.754, 2.903, 5.61], "face": "(100)", "cells_in_the_ending": 1, "outer_planes_before_relaxing": "AlO₂, Al at 0.9 Å, O₂ at 2.0 Å", "on_the_relaxed_bare_face": "each element's outermost atom lies at a depth of 0.0 Å for O and 0.3 Å for Al", "hse06_gap_eV": 6.64, "r2scan_rvv10_gap_without_spin_orbit_coupling_eV": 5.57, "spin_orbit_coupling_included": false, "bare_ionisation_energy_eV": 7.94, "bare_electron_affinity_eV": 1.3}, "film": {"formula": "ZnIn2Te4", "space_group": "I-4", "lattice_lengths_A": [6.153, 6.153, 12.383], "face": "(100)", "cells_in_the_ending": 1, "outer_planes_before_relaxing": "Te₂, ZnIn₂ at 1.8 Å (the cut goes through a plane of Te₃, and leaves it partly filled, with Te₂)", "on_the_relaxed_bare_face": "each element's outermost atom lies at a depth of 0.0 Å for Te, 1.5 Å for In and 2.1 Å for Zn", "note": "The lattice lengths are the unstrained crystal's, and the bare levels the strained film's.", "hse06_gap_eV": 1.45, "r2scan_rvv10_gap_without_spin_orbit_coupling_eV": 1.36, "spin_orbit_coupling_included": true, "bare_ionisation_energy_eV": 5.77, "bare_electron_affinity_eV": 4.33}, "fit": "1 cell of ZnIn₂Te₄(100) on 5 of Al₂O₃(100), with [010] along [011], in 81.4 Å² and 256 atoms; the film is strained by +5.0% and +1.8% in the plane and −3.6% along its normal", "values": {"valence_offset_eV": 2.1, "conduction_offset_eV": -3.09, "work_of_separation_J_per_m2": 0.15, "shortest_distance_across_A": 3.13, "interface_dipole_eV": -0.06, "alignment": "straddling (type I), with the lower conduction edge in ZnIn₂Te₄ and the higher valence edge in ZnIn₂Te₄"}, "standard_errors": {}, "definitions": {"valence_offset_eV": "The film's valence edge less the substrate's.", "conduction_offset_eV": "The film's conduction edge less the substrate's.", "work_of_separation_J_per_m2": "The energy to part the interface into two relaxed slabs, with the film still strained.", "shortest_distance_across_A": "The shortest distance between an atom of the substrate and one of the film.", "interface_dipole_eV": "How far joining raises the film's levels against the substrate's, from where a common vacuum level puts them."}, "search": ["the learned potential PET-MAD, with D3's dispersion, relaxed 32 placings, and has a work of separation of 0.13 J/m² for this one", "Al₂O₃ ends, before relaxing and in one cell of its face, in AlO₂, Al at 0.9 Å, O₂ at 2.0 Å", "ZnIn₂Te₄ ends, before relaxing and in one cell of its face, in Te₂, ZnIn₂ at 1.8 Å (the cut goes through a plane of Te₃, and leaves it partly filled, with Te₂)"], "other_endings": [], "bonding": "shortest distance across 3.13 Å (Te–O, the film's atom first); contacts within 1.17 times their covalent radii and 0.7 Å of both atoms' shortest: none", "structure": {"cell_A": [[2.903, 5.61, 0.0], [-11.611, 5.61, 0.0], [0.0, 0.0, 61.44]], "symbols": "O O Al Al O O Al Al O O O O Al Al O O Al Al O O O O Al Al O O Al Al O O O O Al Al O O Al Al O O O O Al Al O O Al Al O O O O Al Al O O Al Al O O O O Al Al O O Al Al O O O O Al Al O O Al Al O O O O Al Al O O Al Al O O O O Al Al O O Al Al O O O O Al Al O O Al Al O O O O Al Al O O Al Al O O O O Al Al O O Al Al O O O O Al Al O O Al Al O O O O Al Al O O Al Al O O O O Al Al O O Al Al O O O O Al Al O O Al Al O O O O Al Al O O Al Al O O O O Al Al O O Al Al O O O O Al Al O O Al Al O O Te Te Zn In In Te Te Te Te Zn In In Te Te Te Te Zn In In Te Te Te Te Zn In In Te Te Te Te Zn In In Te Te Te Te Zn In In Te Te Te Te Zn In In Te Te Te Te Zn In In Te Te", "substrate_atoms": 200, "positions_from_the_learned_potential_A": [[-7.26, 6.75, 6.55], [-7.26, 9.92, 6.57], [-8.71, 11.14, 6.81], [-7.26, 8.33, 7.39], [-8.71, 8.31, 8.4], [-8.71, 11.17, 8.63], [-10.16, 5.52, 9.59], [-8.71, 8.41, 10.28], [-7.26, 9.57, 10.38], [-7.26, 7.06, 10.48], [-8.71, 8.25, 12.23], [-5.81, 5.72, 12.36], [-7.26, 6.89, 12.4], [-8.71, 9.77, 13.17], [-7.26, 9.72, 14.15], [-7.26, 7.02, 14.26], [-8.71, 6.97, 15.24], [-7.26, 9.84, 16.01], [-8.71, 11.02, 16.05], [-5.81, 8.49, 16.18], [-7.26, 9.67, 17.93], [-7.26, 7.14, 18.06], [-8.71, 8.32, 18.1], [-10.16, 5.59, 18.87], [-8.71, 11.15, 19.85], [-8.71, 8.44, 19.96], [-7.26, 8.39, 20.94], [-8.71, 5.66, 21.71], [-7.26, 6.84, 21.75], [-7.26, 9.92, 21.88], [-8.71, 11.1, 23.63], [-5.8, 8.58, 23.74], [-7.26, 9.75, 23.82], [-8.71, 7.03, 24.51], [-7.26, 7.0, 25.48], [-7.26, 9.85, 25.7], [-8.71, 4.22, 26.7], [-7.25, 7.02, 27.29], [-5.81, 8.25, 27.53], [-5.82, 5.8, 27.55], [-4.35, 6.75, 6.55], [-7.26, 4.31, 6.57], [-8.71, 5.53, 6.81], [-4.35, 8.33, 7.39], [-5.81, 8.31, 8.4], [-8.71, 5.56, 8.63], [-7.26, 5.52, 9.59], [-5.8, 8.41, 10.28], [-7.26, 3.97, 10.38], [-4.35, 7.06, 10.48], [-5.81, 8.25, 12.23], [-2.9, 5.72, 12.36], [-4.35, 6.89, 12.4], [-5.81, 9.77, 13.17], [-7.26, 4.11, 14.15], [-4.35, 7.02, 14.26], [-5.81, 6.97, 15.24], [-7.26, 4.23, 16.01], [-8.71, 5.41, 16.05], [-5.81, 2.88, 16.18], [-7.26, 4.06, 17.93], [-4.35, 7.14, 18.06], [-5.81, 8.32, 18.1], [-7.26, 5.59, 18.87], [-8.71, 5.54, 19.85], [-5.81, 8.44, 19.96], [-4.35, 8.39, 20.94], [-5.81, 5.66, 21.71], [-4.35, 6.84, 21.75], [-7.26, 4.31, 21.88], [-8.71, 5.49, 23.63], [-5.8, 2.97, 23.74], [-7.25, 4.14, 23.82], [-5.8, 7.03, 24.52], [-4.35, 6.99, 25.5], [-7.25, 4.24, 25.7], [-5.81, 4.22, 26.72], [-4.36, 7.02, 27.34], [-2.9, 8.25, 27.54], [-2.89, 5.8, 27.56], [-1.45, 6.75, 6.55], [-4.35, 4.31, 6.57], [-5.81, 5.53, 6.81], [-4.35, 2.72, 7.39], [-2.9, 8.31, 8.4], [-5.8, 5.56, 8.63], [-4.35, 5.52, 9.59], [-2.9, 8.41, 10.28], [-4.35, 3.97, 10.38], [-1.45, 7.06, 10.48], [-2.9, 8.25, 12.23], [-0.0, 5.72, 12.36], [-1.45, 6.89, 12.4], [-5.81, 4.16, 13.17], [-4.35, 4.11, 14.15], [-1.45, 7.02, 14.26], [-2.9, 6.97, 15.24], [-4.35, 4.23, 16.01], [-5.81, 5.41, 16.05], [-2.9, 2.88, 16.18], [-4.35, 4.06, 17.93], [-1.45, 7.14, 18.06], [-2.9, 8.32, 18.1], [-4.35, 5.59, 18.87], [-5.81, 5.54, 19.85], [-5.81, 2.83, 19.96], [-4.35, 2.78, 20.94], [-2.9, 5.66, 21.71], [-1.45, 6.84, 21.75], [-4.35, 4.31, 21.88], [-5.8, 5.49, 23.63], [-2.9, 2.98, 23.74], [-4.35, 4.14, 23.83], [-2.9, 7.03, 24.53], [-1.45, 6.99, 25.49], [-4.35, 4.24, 25.71], [-2.9, 4.22, 26.72], [-1.45, 7.02, 27.3], [-2.9, 2.63, 27.54], [0.0, 5.8, 27.57], [-10.16, 6.75, 6.55], [1.45, 4.31, 6.57], [0.0, 5.53, 6.81], [-10.16, 8.33, 7.39], [0.0, 2.7, 8.4], [0.0, 5.56, 8.63], [1.45, 5.52, 9.59], [0.0, 2.8, 10.28], [1.45, 3.97, 10.38], [-10.16, 7.06, 10.48], [0.0, 2.64, 12.23], [-8.71, 5.72, 12.36], [-10.16, 6.89, 12.4], [0.0, 4.16, 13.17], [1.45, 4.11, 14.15], [-10.16, 7.02, 14.26], [-0.0, 1.36, 15.24], [1.45, 4.23, 16.01], [-0.0, 5.41, 16.05], [-8.71, 8.49, 16.18], [1.45, 4.06, 17.93], [-10.16, 7.14, 18.06], [-0.0, 2.71, 18.1], [1.45, 5.59, 18.87], [-0.0, 5.54, 19.85], [-0.0, 2.83, 19.96], [-10.16, 8.39, 20.94], [0.0, 0.05, 21.71], [-10.16, 6.84, 21.75], [1.45, 4.31, 21.88], [0.0, 5.49, 23.63], [-8.71, 8.59, 23.73], [1.45, 4.14, 23.82], [0.0, 1.42, 24.52], [-10.16, 6.99, 25.49], [1.45, 4.24, 25.71], [-8.71, 9.83, 26.72], [-10.16, 7.02, 27.3], [-8.71, 8.24, 27.54], [-8.7, 5.8, 27.54], [-1.45, 1.14, 6.55], [-1.45, 4.31, 6.57], [-2.9, 5.53, 6.81], [-1.45, 2.72, 7.39], [-2.9, 2.7, 8.4], [-2.9, 5.56, 8.63], [-1.45, 5.52, 9.59], [-2.9, 2.8, 10.28], [-1.45, 3.97, 10.38], [-1.45, 1.45, 10.48], [-2.9, 2.64, 12.23], [-0.0, 0.11, 12.36], [-1.45, 1.28, 12.4], [-2.9, 4.16, 13.17], [-1.45, 4.11, 14.15], [-1.45, 1.41, 14.26], [0.0, 6.97, 15.24], [-1.45, 4.23, 16.01], [-2.9, 5.41, 16.05], [-0.0, 2.88, 16.18], [-1.45, 4.06, 17.93], [-1.45, 1.53, 18.06], [-2.9, 2.71, 18.1], [-1.45, 5.59, 18.87], [-2.9, 5.54, 19.85], [-2.9, 2.83, 19.96], [-1.45, 2.78, 20.94], [-0.0, 5.66, 21.71], [-1.45, 1.23, 21.75], [-1.45, 4.31, 21.88], [-2.9, 5.49, 23.63], [0.0, 2.98, 23.74], [-1.45, 4.14, 23.83], [-2.9, 1.42, 24.52], [-1.45, 1.38, 25.49], [-1.45, 4.24, 25.71], [0.0, 4.22, 26.73], [-1.45, 1.41, 27.3], [-0.0, 2.63, 27.54], [0.01, 0.19, 27.57], [-3.28, 2.35, 54.89], [1.09, 3.65, 54.82], [-10.15, 7.85, 52.77], [-3.7, 3.88, 52.71], [0.41, 5.81, 53.32], [-7.64, 7.99, 51.89], [-6.31, 3.65, 51.76], [-0.49, 1.13, 51.47], [-1.68, 5.17, 51.38], [-2.62, 7.3, 50.11], [-8.34, 10.07, 50.1], [-6.94, 5.9, 50.13], [-3.24, 2.41, 48.89], [0.93, 3.62, 48.76], [-4.72, 6.79, 48.58], [-9.06, 5.08, 48.43], [-9.85, 7.28, 47.16], [-4.0, 4.48, 47.14], [0.33, 5.88, 47.16], [-7.59, 8.02, 45.92], [-6.33, 3.62, 45.79], [-0.37, 1.18, 45.61], [-1.81, 5.08, 45.47], [-2.59, 7.28, 44.2], [-8.36, 10.09, 44.18], [-6.93, 5.88, 44.2], [-3.24, 2.41, 42.96], [0.93, 3.62, 42.83], [-4.72, 6.79, 42.65], [-9.06, 5.08, 42.5], [-9.85, 7.28, 41.23], [-4.0, 4.48, 41.21], [0.33, 5.88, 41.23], [-7.59, 8.02, 39.99], [-6.33, 3.62, 39.86], [-0.37, 1.18, 39.68], [-1.81, 5.08, 39.54], [-2.59, 7.28, 38.27], [-8.36, 10.09, 38.25], [-6.93, 5.88, 38.27], [-3.24, 2.41, 37.03], [0.93, 3.62, 36.9], [-4.72, 6.79, 36.72], [-9.06, 5.08, 36.57], [-9.9, 7.29, 35.31], [-3.97, 4.47, 35.28], [0.29, 5.87, 35.3], [-7.61, 7.83, 34.07], [-6.36, 3.77, 34.0], [-0.41, 1.19, 33.73], [-1.81, 5.12, 33.56], [-3.24, 7.19, 32.66], [-7.65, 10.24, 32.77], [-6.86, 5.86, 32.08], [-4.56, 6.36, 30.7], [-9.08, 5.14, 30.58]], "relaxed_positions_A": [[-7.26, 6.75, 6.55], [-7.26, 9.92, 6.57], [-8.71, 11.14, 6.81], [-7.26, 8.33, 7.39], [-8.71, 8.31, 8.4], [-8.71, 11.17, 8.63], [-10.16, 5.52, 9.59], [-8.71, 8.41, 10.28], [-7.26, 9.57, 10.38], [-7.26, 7.06, 10.48], [-8.71, 8.25, 12.23], [-5.81, 5.72, 12.36], [-7.26, 6.89, 12.4], [-8.71, 9.77, 13.17], [-7.26, 9.72, 14.15], [-7.26, 7.02, 14.26], [-8.71, 6.97, 15.24], [-7.26, 9.84, 16.01], [-8.71, 11.02, 16.05], [-5.81, 8.49, 16.18], [-7.26, 9.67, 17.93], [-7.26, 7.14, 18.06], [-8.71, 8.32, 18.1], [-10.16, 5.59, 18.87], [-8.71, 11.15, 19.85], [-8.71, 8.44, 19.96], [-7.26, 8.39, 20.94], [-8.71, 5.66, 21.71], [-7.26, 6.84, 21.75], [-7.26, 9.92, 21.88], [-8.71, 11.1, 23.64], [-5.8, 8.58, 23.75], [-7.26, 9.75, 23.82], [-8.71, 7.03, 24.52], [-7.26, 6.99, 25.49], [-7.26, 9.85, 25.7], [-8.71, 4.22, 26.7], [-7.25, 7.02, 27.3], [-5.81, 8.25, 27.52], [-5.82, 5.8, 27.55], [-4.35, 6.75, 6.55], [-7.26, 4.31, 6.57], [-8.71, 5.53, 6.81], [-4.35, 8.33, 7.39], [-5.81, 8.31, 8.4], [-8.71, 5.56, 8.63], [-7.26, 5.52, 9.59], [-5.8, 8.41, 10.28], [-7.26, 3.97, 10.38], [-4.35, 7.06, 10.48], [-5.81, 8.25, 12.23], [-2.9, 5.72, 12.36], [-4.35, 6.89, 12.4], [-5.81, 9.77, 13.17], [-7.26, 4.11, 14.15], [-4.35, 7.02, 14.26], [-5.81, 6.97, 15.24], [-7.26, 4.23, 16.01], [-8.71, 5.41, 16.05], [-5.81, 2.88, 16.18], [-7.26, 4.06, 17.93], [-4.35, 7.14, 18.06], [-5.81, 8.32, 18.1], [-7.26, 5.59, 18.87], [-8.71, 5.54, 19.85], [-5.81, 8.44, 19.96], [-4.35, 8.39, 20.94], [-5.81, 5.66, 21.71], [-4.35, 6.84, 21.75], [-7.26, 4.31, 21.88], [-8.71, 5.48, 23.63], [-5.8, 2.97, 23.75], [-7.25, 4.14, 23.82], [-5.8, 7.03, 24.53], [-4.35, 6.99, 25.51], [-7.25, 4.24, 25.7], [-5.81, 4.22, 26.72], [-4.36, 7.02, 27.35], [-2.9, 8.25, 27.55], [-2.89, 5.8, 27.56], [-1.45, 6.75, 6.55], [-4.35, 4.31, 6.57], [-5.81, 5.53, 6.81], [-4.35, 2.72, 7.39], [-2.9, 8.31, 8.4], [-5.8, 5.56, 8.63], [-4.35, 5.52, 9.59], [-2.9, 8.41, 10.28], [-4.35, 3.97, 10.38], [-1.45, 7.06, 10.48], [-2.9, 8.25, 12.23], [0.0, 5.72, 12.36], [-1.45, 6.89, 12.4], [-5.81, 4.16, 13.17], [-4.35, 4.11, 14.15], [-1.45, 7.02, 14.26], [-2.9, 6.97, 15.24], [-4.35, 4.23, 16.01], [-5.81, 5.41, 16.05], [-2.9, 2.88, 16.18], [-4.35, 4.06, 17.93], [-1.45, 7.14, 18.06], [-2.9, 8.32, 18.1], [-4.35, 5.59, 18.87], [-5.81, 5.54, 19.85], [-5.81, 2.83, 19.96], [-4.35, 2.78, 20.94], [-2.9, 5.66, 21.71], [-1.45, 6.84, 21.75], [-4.35, 4.31, 21.88], [-5.8, 5.48, 23.64], [-2.9, 2.98, 23.75], [-4.35, 4.14, 23.83], [-2.9, 7.03, 24.54], [-1.45, 6.99, 25.5], [-4.35, 4.24, 25.71], [-2.9, 4.22, 26.73], [-1.45, 7.02, 27.31], [-2.9, 2.63, 27.54], [0.0, 5.8, 27.57], [-10.16, 6.75, 6.55], [1.45, 4.31, 6.57], [0.0, 5.53, 6.81], [-10.16, 8.33, 7.39], [0.0, 2.7, 8.4], [0.0, 5.56, 8.63], [1.45, 5.52, 9.59], [0.0, 2.8, 10.28], [1.45, 3.97, 10.38], [-10.16, 7.06, 10.48], [0.0, 2.64, 12.23], [-8.71, 5.72, 12.36], [-10.16, 6.89, 12.4], [0.0, 4.16, 13.17], [1.45, 4.11, 14.15], [-10.16, 7.02, 14.26], [0.0, 1.36, 15.24], [1.45, 4.23, 16.01], [0.0, 5.41, 16.05], [-8.71, 8.49, 16.18], [1.45, 4.06, 17.93], [-10.16, 7.14, 18.06], [0.0, 2.71, 18.1], [1.45, 5.59, 18.87], [0.0, 5.54, 19.85], [0.0, 2.83, 19.96], [-10.16, 8.39, 20.94], [0.0, 0.05, 21.71], [-10.16, 6.84, 21.75], [1.45, 4.31, 21.88], [0.0, 5.49, 23.64], [-8.71, 8.59, 23.75], [1.45, 4.14, 23.83], [0.0, 1.42, 24.53], [-10.16, 6.99, 25.49], [1.45, 4.24, 25.71], [-8.71, 9.83, 26.72], [-10.16, 7.02, 27.31], [-8.71, 8.24, 27.54], [-8.7, 5.8, 27.54], [-1.45, 1.14, 6.55], [-1.45, 4.31, 6.57], [-2.9, 5.53, 6.81], [-1.45, 2.72, 7.39], [-2.9, 2.7, 8.4], [-2.9, 5.56, 8.63], [-1.45, 5.52, 9.59], [-2.9, 2.8, 10.28], [-1.45, 3.97, 10.38], [-1.45, 1.45, 10.48], [-2.9, 2.64, 12.23], [0.0, 0.11, 12.36], [-1.45, 1.28, 12.4], [-2.9, 4.16, 13.17], [-1.45, 4.11, 14.15], [-1.45, 1.41, 14.26], [0.0, 6.97, 15.24], [-1.45, 4.23, 16.01], [-2.9, 5.41, 16.05], [0.0, 2.88, 16.18], [-1.45, 4.06, 17.93], [-1.45, 1.53, 18.06], [-2.9, 2.71, 18.1], [-1.45, 5.59, 18.87], [-2.9, 5.54, 19.85], [-2.9, 2.83, 19.96], [-1.45, 2.78, 20.94], [0.0, 5.66, 21.71], [-1.45, 1.23, 21.75], [-1.45, 4.31, 21.88], [-2.9, 5.49, 23.64], [-0.0, 2.98, 23.75], [-1.45, 4.14, 23.83], [-2.9, 1.42, 24.53], [-1.45, 1.38, 25.5], [-1.45, 4.24, 25.71], [0.0, 4.22, 26.73], [-1.45, 1.41, 27.31], [0.0, 2.63, 27.54], [0.0, 0.19, 27.57], [-3.28, 2.34, 54.88], [1.09, 3.64, 54.81], [-10.15, 7.84, 52.76], [-3.7, 3.87, 52.71], [0.41, 5.8, 53.31], [-7.65, 7.98, 51.88], [-6.31, 3.65, 51.76], [-0.5, 1.13, 51.46], [-1.68, 5.16, 51.37], [-2.63, 7.29, 50.1], [-8.34, 10.07, 50.1], [-6.94, 5.89, 50.12], [-3.24, 2.4, 48.88], [0.92, 3.62, 48.75], [-4.73, 6.78, 48.57], [-9.06, 5.07, 48.43], [-9.85, 7.27, 47.15], [-4.01, 4.47, 47.14], [0.32, 5.87, 47.16], [-7.6, 8.01, 45.92], [-6.33, 3.62, 45.78], [-0.37, 1.17, 45.6], [-1.81, 5.07, 45.46], [-2.59, 7.27, 44.19], [-8.36, 10.08, 44.17], [-6.93, 5.87, 44.19], [-3.24, 2.4, 42.95], [0.92, 3.62, 42.82], [-4.73, 6.78, 42.64], [-9.06, 5.07, 42.49], [-9.85, 7.27, 41.22], [-4.01, 4.47, 41.21], [0.32, 5.87, 41.23], [-7.6, 8.01, 39.99], [-6.33, 3.62, 39.85], [-0.37, 1.17, 39.67], [-1.81, 5.07, 39.53], [-2.59, 7.27, 38.26], [-8.36, 10.08, 38.24], [-6.93, 5.87, 38.26], [-3.24, 2.4, 37.02], [0.92, 3.62, 36.89], [-4.73, 6.78, 36.71], [-9.06, 5.07, 36.56], [-9.91, 7.28, 35.3], [-3.97, 4.47, 35.27], [0.3, 5.86, 35.3], [-7.62, 7.81, 34.07], [-6.36, 3.77, 33.99], [-0.42, 1.17, 33.7], [-1.8, 5.13, 33.55], [-3.24, 7.18, 32.66], [-7.65, 10.21, 32.76], [-6.85, 5.85, 32.05], [-4.55, 6.36, 30.68], [-9.1, 5.16, 30.57]], "largest_force_eV_per_A": 0.015}, "notes_on_the_results": {"warnings": ["ZnIn₂Te₄'s bare levels, and so the dipole, are those of its partly filled plane, and may be far from a real surface's. So may the line-up, where the crystals hardly bond."]}, "run_times": ["structure search with the learned potential PET-MAD and D3 (256 atoms): 998 s on 16 vCPUs (Intel Xeon).", "r²SCAN+rVV10 potentials and edges of a bulk crystal in our DFT code, 2 runs (7 to 10 atoms): 5 to 10 s each on 16 vCPUs (AMD EPYC, Intel Xeon).", "HSE06 band edges of a bulk crystal in our DFT code, 2 runs (7 to 10 atoms): 14 to 27 s each on 16 vCPUs (AMD EPYC, Intel Xeon).", "r²SCAN+rVV10 relaxation of a slab in our DFT code, 3 runs (56 to 256 atoms): 146 to 768 s each on 16 vCPUs (Intel Xeon).", "r²SCAN+rVV10 single point of a slab in our DFT code, 3 runs (56 to 256 atoms): 65 to 986 s each on 16 vCPUs (Intel Xeon)."]}